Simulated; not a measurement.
{"title": "Ordered monolayers of R–PO(OH)₂ (R = dodecyl) on bare β-Mo₂N(001), with an N-rich top layer", "method": "Plane-wave PAW DFT in VASP 6.6.1, at 0 K with no vibrations. rev-vdW-DF2 relaxed the structures, and r²SCAN+rVV10, optB88-vdW and BEEF-vdW are single points on those. The three vdW-DFs use VASP's recommended PAW datasets at 500 eV, and r²SCAN+rVV10 harder ones at 600 eV. The single points have real-space projectors, a dipole correction and on a metal a finer mesh of k-points than the relaxations. Smearing is Gaussian, of 0.15 eV on a metal and otherwise 0.03, and energies are extrapolated to none. At each density, rigid molecules with extended chains were packed from random starts, the learned potential PET-MAD-S with D3 relaxed and varied the best of those, and DFT relaxed the lowest few. The free molecule is the lowest of up to four conformers, with its chain extended. A second search on the potential began from the lowest arrangements of the heads and their protons that it had found with ethyl tails.", "known_errors": "This kind of calculation missed our marks against measured monolayers, each of which was compared at its measured density, or else at the one with the lowest energy per molecule. For 33 layers the change of work function was off by 0.5 to 0.6 eV (69 to 87%, by the functional), mostly too negative, which is about as poor as guessing one value. Only 8 of those were measured from a clean face, and there rev-vdW-DF2 was off by 0.4 eV (56%). The tilts of 22 were off by 23° (109%), mostly too large. The thicknesses of 13 were off by 18%, and the densities of 18 by 19%, both mostly too small. The energies are unchecked. A second, harder search of 55 random layers found a packing over 0.1 eV lower for 3 of them, by up to 0.3 eV (16%). It moved their changes of work function, which depend strongly on the packing, by about 0.14 eV (12%) on average, and by up to 1.6 eV. Finer k-points moved 16 layers' energies by at most 0.02 eV (0.3% on average). The layer is a perfect crystal with at most three molecules in its cell, on a flat face. So small a cell can space the heads unevenly, which overstates a layer's crowding. A real layer has disordered chains, domains and pinholes, and may rebuild the face, as thiolates do on Cu, Ag and Au by binding adatoms. The search started from the stated form of the head, with acidic protons free to move, so another form may be lower. No barrier to forming the layer, or to its falling apart, was calculated. The energies leave out the entropy that a gas loses on binding, and any solvent, so they don't by themselves say which density forms. ", "face": {"name": "bare β-Mo₂N(001), with an N-rich top layer", "made": "The slab was cut from the bulk crystal, with 4 atomic layers. The lowest 2 are held at the bulk's places. A wide search with a learned potential then found this form, in which the second layer's N have moved up into the top one. In rev-vdW-DF2, in our DFT code and a larger cell, it's 1.7 eV per nm² lower than the relaxed cut. It keeps the lattice constants of r²SCAN+rVV10, and was relaxed again in each layer's own cell.", "caveat": "In r²SCAN+rVV10 this slab can have weak magnetic moments, which may be an artefact of the functional. The values here are with no spin. A layer may bind the face as it was cut so much more strongly as to undo this form, which the search didn't try."}, "molecule": {"formula": "C₁₂H₂₇O₃P", "smiles": "OP(=O)(O)CCCCCCCCCCCC", "R": "dodecyl"}, "equation": "R–PO(OH)₂ → RPO₃H* + ½ H₂", "notation": "* marks what is on the face, and a negative energy is downhill from the clean face and the gas. A tilt is from the face's normal, and the thickness runs from the clean face's highest atom to each molecule's highest, both other than H, and is averaged over the cell's molecules. The change of work function is that of the vacuum level over the face, against that under the slab.", "layers": [{"molecules_per_nm²": 3.69, "area_per_molecule_Å²": 27.1, "molecules_in_the_cell": 2, "k_points": "5×7", "energy_of_the_equation_per_molecule_eV": {"rev-vdW-DF2": -3.72, "r²SCAN+rVV10": -4.03, "optB88-vdW": -4.24, "BEEF-vdW": -3.07}, "energy_per_area_in_rev-vdW-DF2_eV_per_nm²": -13.7, "change_of_work_function_eV": {"rev-vdW-DF2": -0.41, "r²SCAN+rVV10": -0.19, "optB88-vdW": -0.35, "BEEF-vdW": -0.23}, "work_function_of_the_clean_slab_eV": {"rev-vdW-DF2": 4.0, "r²SCAN+rVV10": 3.64, "optB88-vdW": 4.01, "BEEF-vdW": 3.96}, "tilt_of_each_tail_degrees": [49, 51], "thickness_Å": 13.2, "gauche_bonds_within_the_cell's_tails": 0, "each_molecule's_bonds_to_the_face_Å": ["O–Mo 2.13, O–Mo 2.23", "O–Mo 2.10, O–Mo 2.20"], "packings_relaxed_with_the_potential": 239, "DFT's_other_packings_above_it_eV_per_molecule": [0.07, 0.13, 0.31]}], "structure_of_one_layer": {"molecules_per_nm²": 3.69, "cell_Å": [[-3.004, 9.011, 0.0], [-6.007, 0.0, 0.0], [0.0, 0.0, 42.0]], "atoms_Å": ["Mo -6.01 3.00 1.00 held", "N -1.50 1.50 1.11 held", "Mo 0.00 0.00 1.22 held", "Mo -4.51 1.50 2.97 held", "N -3.00 0.00 3.09 held", "Mo -7.51 7.51 3.20 held", "Mo -2.97 9.01 5.06", "Mo -3.03 6.03 5.15", "Mo -7.51 7.40 7.03", "N -5.91 6.01 7.11", "Mo -4.52 7.63 7.01", "N -6.05 3.03 7.21", "Mo -3.00 0.00 1.00 held", "N -7.51 7.51 1.11 held", "Mo -6.01 6.01 1.22 held", "Mo -4.51 7.51 2.97 held", "N -3.00 6.01 3.09 held", "Mo -4.51 4.51 3.20 held", "Mo -5.98 6.02 5.08", "Mo -6.04 3.03 5.14", "Mo -4.50 4.43 6.98", "N -2.96 3.00 7.12", "Mo -7.52 4.59 7.01", "N -6.12 9.04 7.20", "Mo -3.00 6.01 1.00 held", "N -4.51 4.51 1.11 held", "Mo -3.00 3.00 1.22 held", "Mo -1.50 4.51 2.97 held", "N -6.01 3.00 3.09 held", "Mo -1.50 1.50 3.20 held", "Mo -3.00 3.01 5.08", "Mo -6.03 9.00 5.14", "Mo -1.48 1.43 7.00", "N 0.09 -0.00 7.09", "Mo -4.54 1.59 6.98", "N -3.12 6.01 7.21", "O -7.50 7.22 9.25", "P -7.81 5.88 9.98", "O -7.47 4.65 9.14", "O -9.33 5.89 10.42", "C -6.86 5.72 11.50", "C -7.02 6.83 12.55", "C -5.94 6.77 13.63", "C -5.83 8.06 14.45", "C -4.62 8.08 15.38", "C -4.41 9.41 16.09", "C -3.17 9.43 16.99", "C -2.94 10.77 17.69", "C -1.72 10.76 18.62", "C -1.46 12.10 19.31", "C -0.22 12.09 20.20", "C 0.06 13.43 20.88", "H -9.86 6.63 9.94", "H -7.13 4.73 11.92", "H -5.80 5.64 11.18", "H -8.03 6.78 13.00", "H -6.95 7.81 12.05", "H -4.97 6.57 13.14", "H -6.12 5.91 14.30", "H -6.75 8.22 15.03", "H -5.77 8.92 13.75", "H -3.71 7.84 14.79", "H -4.70 7.26 16.12", "H -5.30 9.65 16.70", "H -4.33 10.22 15.34", "H -2.28 9.18 16.38", "H -3.25 8.63 17.75", "H -3.84 11.04 18.27", "H -2.81 11.56 16.93", "H -0.82 10.47 18.04", "H -1.85 9.97 19.38", "H -2.35 12.38 19.92", "H -1.35 12.89 18.55", "H -0.33 11.30 20.97", "H 0.66 11.80 19.59", "H 0.97 13.39 21.50", "H -0.78 13.72 21.54", "H 0.19 14.23 20.14", "O -4.37 10.38 9.10", "P -4.76 9.16 9.92", "O -4.52 7.80 9.21", "O -6.30 9.24 10.31", "C -3.76 9.20 11.41", "C -3.54 10.60 12.00", "C -2.37 10.60 13.00", "C -2.05 11.97 13.58", "C -0.87 11.94 14.54", "C -0.54 13.30 15.16", "C 0.64 13.27 16.13", "C 0.91 14.62 16.79", "C 2.11 14.60 17.74", "C 2.35 15.93 18.46", "C 3.57 15.90 19.38", "C 3.83 17.22 20.10", "H -6.82 8.46 9.90", "H -4.17 8.50 12.15", "H -2.79 8.80 11.08", "H -4.46 10.96 12.49", "H -3.32 11.31 11.18", "H -1.48 10.21 12.47", "H -2.59 9.88 13.82", "H -2.94 12.37 14.10", "H -1.83 12.67 12.75", "H 0.02 11.56 14.01", "H -1.07 11.21 15.35", "H -1.44 13.69 15.69", "H -0.34 14.03 14.35", "H 1.55 12.94 15.59", "H 0.45 12.51 16.91", "H 0.01 14.93 17.36", "H 1.06 15.40 16.02", "H 3.02 14.33 17.16", "H 1.98 13.80 18.48", "H 1.45 16.19 19.05", "H 2.47 16.74 17.72", "H 3.44 15.08 20.12", "H 4.46 15.62 18.78", "H 4.73 17.16 20.74", "H 2.98 17.49 20.75", "H 3.97 18.04 19.39"]}, "run_times": ["rev-vdW-DF2 relaxation of a molecule in VASP, with the learned potential PET-MAD-S choosing the steps, 4 runs (43 atoms): 391 to 605 s each on 32 vCPUs (AMD EPYC, Intel Xeon).", "single points of a molecule in VASP, in rev-vdW-DF2, optB88-vdW, BEEF-vdW (43 atoms): 412 s on 32 vCPUs (AMD EPYC).", "single points of a molecule in VASP, in r²SCAN+rVV10 (43 atoms): 683 s on 32 vCPUs (AMD EPYC).", "rev-vdW-DF2 relaxation of a molecule in VASP, with the learned potential PET-MAD-S choosing the steps (2 atoms): 160 s on 8 vCPUs (AMD EPYC).", "single points of a molecule in VASP, in rev-vdW-DF2, optB88-vdW, BEEF-vdW (2 atoms): 206 s on 8 vCPUs (AMD EPYC).", "single points of a molecule in VASP, in r²SCAN+rVV10 (2 atoms): 183 s on 8 vCPUs (AMD EPYC).", "search over packings with the learned potential PET-MAD-S and D3, 6 runs (60 to 120 atoms): 456 to 2,340 s each on 32 vCPUs (AMD EPYC, Intel Xeon).", "rev-vdW-DF2 relaxation in VASP, with the learned potential PET-MAD-S choosing the steps, 4 runs (120 atoms): 3,128 to 6,437 s each on 32 vCPUs (AMD EPYC).", "rev-vdW-DF2 relaxation in VASP, with the learned potential PET-MAD-S choosing the steps, 2 runs (36 atoms): 2,293 to 4,023 s each on 16 vCPUs (AMD EPYC, Intel Xeon).", "single points in VASP, in rev-vdW-DF2, optB88-vdW, BEEF-vdW (120 atoms): 5,786 s on 32 vCPUs (AMD EPYC).", "single points in VASP, in r²SCAN+rVV10, 2 runs (36 to 120 atoms): 5,142 to 10,982 s each on 32 vCPUs (AMD EPYC, Intel Xeon).", "single points in VASP, in rev-vdW-DF2, with spin (120 atoms): 1,748 s on 32 vCPUs (Intel Xeon).", "single points in VASP, in rev-vdW-DF2, optB88-vdW, BEEF-vdW (36 atoms): 4,713 s on 16 vCPUs (Intel Xeon)."]}